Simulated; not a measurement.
{"formula": "Sb2O2(Se2O5)(SeO3)2", "space_group": "Pc", "property": "orbital make-up of the electronic states", "method": {"name": "r²SCAN, with Löwdin's projections of the states", "program": "our DFT code", "known_error": "In our tests on 61 crystals, our DFT code and VASP agreed within 0.05 eV on a centre and 1 point on a share nine times in ten, but another choice of orbitals often changes a share by 10 to 60% of itself, and typically moves a centre by 0.1 eV, or by 0.3 for an early metal's d and 0.7 for a metal's p."}, "notes": ["Our DFT code projects the states on free atoms' orbitals, made orthogonal by Löwdin's method, and our own script averages over energy, so counts and shares are approximate.", "A shell's centre is the mean energy of the middle 80% of its filled states, over all its element's atoms, and its marks are the means around their 10% and 90% points. Its count includes its share of the bonds, so a formally empty shell has one too.", "What a shell has below the lowest energy that is counted, as in the 2s bands of N, O and F, is left out, so its count can be short.", "Energies are from the valence-band top, and states are counted down to −12 eV, or −17 for Sb 5s. A shell may have gaps between its marks, so its centre is a mean and needn't be a level. Weight in a distant band can pull a mark far out, and the centre too.", "The shares of the highest filled and the lowest empty state are means over any states that are degenerate with them. Those within 0.3 eV can differ, since a flatter band nearby can outweigh that state.", "The rest of the states lies in shells that aren't named, such as most elements' outer s, or in no orbital, as between the atoms.", "These states are calculated without spin–orbit coupling, which would split Sb 5p and Se 4p.", "The remaining notes are on the crystal's structure and ground state.", "The gap in r²SCAN is typically 20 to 30% too narrow, by our tests."], "values": {"filled_shells": {"Sb 5s": {"electrons_per_atom": 0.7, "centre_eV": -9.36, "lower_mark_eV": -12.7, "upper_mark_eV": -4.6}, "Sb 5p": {"electrons_per_atom": 1.0, "centre_eV": -5.86, "lower_mark_eV": -8.4, "upper_mark_eV": -2.7}, "Se 4p": {"electrons_per_atom": 2.0, "centre_eV": -5.28, "lower_mark_eV": -8.0, "upper_mark_eV": -1.9}, "O 2p": {"electrons_per_atom": 4.8, "centre_eV": -3.08, "lower_mark_eV": -7.0, "upper_mark_eV": -1.1}}, "shares_within_0.3_eV_of_the_valence_band_top_percent": {"O 2p": 79, "Se 4p": 8, "the rest": 13}, "shares_within_0.3_eV_of_the_conduction_band_bottom_percent": {"Sb 5s": 32, "O 2p": 27, "Se 4p": 21, "Sb 5p": 3, "the rest": 18}, "shares_of_the_highest_filled_state_percent": {"O 2p": 79, "Se 4p": 8, "the rest": 13}, "shares_of_the_lowest_empty_state_percent": {"Sb 5s": 33, "O 2p": 29, "Se 4p": 20, "the rest": 18}}, "structure": {"cell": {"a": 11.117, "b": 6.852, "c": 7.29, "beta": 105.65}, "sites": [["Sb", "2a", 0, 0.0002, 0], ["Sb", "2a", 0.3522, 0.4981, 0.9351], ["Se", "2a", 0.0196, 0.4277, 0.7643], ["Se", "2a", 0.333, 0.0709, 0.1725], ["Se", "2a", 0.6673, 0.4346, 0.1372], ["Se", "2a", 0.688, 0.0177, 0.5036], ["O", "2a", 0.0012, 0.0938, 0.2495], ["O", "2a", 0.0347, 0.2784, 0.5817], ["O", "2a", 0.1709, 0.4452, 0.897], ["O", "2a", 0.1817, 0.0543, 0.0385], ["O", "2a", 0.319, 0.2222, 0.3541], ["O", "2a", 0.3479, 0.4064, 0.6833], ["O", "2a", 0.387, 0.2183, 0.0212], ["O", "2a", 0.5338, 0.4543, 0.4876], ["O", "2a", 0.5806, 0.0766, 0.3119], ["O", "2a", 0.6826, 0.2475, 0.9682], ["O", "2a", 0.7693, 0.4134, 0.5959], ["O", "2a", 0.8184, 0.0507, 0.4122], ["O", "2a", 0.9672, 0.2797, 0.9156]], "relaxed_in": "r²SCAN", "starting_structure": "a guess, made by putting other elements into another crystal's structure, and relaxing or resizing it with learned potentials"}, "ground_state": {"method": "r²SCAN", "program": "our DFT code", "energy_above_hull_meV_per_atom": 0, "magnetic_order": "none"}, "run_times": {"this_property": ["Our DFT code, r²SCAN single point with density of states (38 atoms, 48 k-points, 384-point k-mesh for the density of states): 4.4 min on 16 vCPUs (AMD EPYC)."]}}